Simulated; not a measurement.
{"property": "nucleation of a metal on a surface: a small cluster, flat against heaped", "metal": "Ta", "atoms": 3, "substrate": "bare TiN(100)", "series": ["Ta clusters on bare TiN(100), by the number of atoms", "Clusters of 3 atoms on bare TiN(100), by the metal", "Clusters of 3 Ta atoms, by the substrate"], "slab": "The slab was cut from the bulk crystal, with 4 atomic layers. The lowest 2 are held at the bulk's places. Its cell has 104 atoms. ", "method": "Plane-wave PAW DFT, with a dipole correction, a 3×3 k-mesh and 0.15 eV of Gaussian smearing, from which the energies are extrapolated to none. r²SCAN+rVV10 (cutoff 510 eV) chose the structures. RPBE (510 eV) and PBEsol (510 eV) relaxed those again wherever they give a value, with no wider search. All are on r²SCAN+rVV10's lattice. In the DFT code each final energy had a search for lower electronic states with collinear spins, which doesn't try every magnetic order. There is no spin–orbit, zero-point or thermal term, and no vibrations were calculated. The free atom is in each method's lowest state, which needn't be the real atom's.", "search": "The learned potentials PET-MAD-S v1.6.0 and PET-OMat-S v1.0.0 (with D3) and a third one relaxed 370 random, grown and altered starts, and any that split or came within 4.3 Å of its periodic image was dropped. r²SCAN+rVV10 at 450 eV on a 2×2 k-mesh shifted off Γ began to relax 10 of their low structures, and went on with 3, of which 1 had the full settings. A potential also chose some of the relaxations' steps, but every structure here ends on DFT's own forces (at most 0.06 eV/Å, or 0.08 in the other relaxed methods).", "definitions": "A cluster is heaped if an atom sits on top of others, or stands over 1.2 Å above one and clearly further from the slab, so an upright one counts. Any other is called flat, and can be tilted, puckered or even three-dimensional. Either may be a saddle. One under which a bond of the slab has parted counts apart, as reacted. Reactions, alloying and defects weren't searched for. But for their difference, the energies are of the lower of flat and heaped, and a positive binding is a gain.", "known_errors": "This method missed our own marks against measurements. In r²SCAN+rVV10, dimers' binding on metals had a median error of 47% (0.09 eV; always guessing the measured median gives 34%), too strong in 6 of 14, with the right sign in 10 of 11 changes over 0.1 eV. Lone atoms' binding, nearly all on metals, had a median error of 26% (0.53 eV; always guessing the measured median gives 15%), too strong in 21 of 26, with the right sign in 48 of 62 changes over 0.1 eV. Whether the flat cluster of six is the lower gave the observed wetting in 50 of 59 pairs, and wrongly said 'wets' in 9 and 'does not wet' in 0, while guessing that metals alone are wetted gets 50. No nitride, silica or passivated face was among these. A search of twice the effort from another seed, on 25 random pairs of this sort, ended over 0.1 eV lower for 8 of 129 structures and as much higher for 1 (by at most 1.2 eV, or 11% of that one's binding against free atoms). It found 6 forms that the first hadn't, and missed 3. With a denser mesh (and a metal one layer thicker) or a wider sheet, the binding per atom of 12 clusters of four against free atoms moved by at most 0.09 eV (2%). Heaped less flat moved by at most 0.11 eV (10% of its mean size), but for one case whose new search missed the lowest heap, by 2.0 eV.", "doubts": ["Some of these results are doubtful; see the notes after them."], "energies_eV": {"binding per atom, against lone adatoms": {"r²SCAN+rVV10": 1.59, "RPBE": 1.58, "PBEsol": 1.73}, "binding of the last atom, against a lone adatom": {"r²SCAN+rVV10": 2.28, "RPBE": 2.21, "PBEsol": 2.39}, "energy per atom over the bulk metal": {"r²SCAN+rVV10": 2.53, "RPBE": 2.47, "PBEsol": 2.48}, "binding per atom, against free atoms": {"r²SCAN+rVV10": 5.77, "RPBE": 5.01, "PBEsol": 6.46}}, "agreement_on_the_sign": {"binding per atom, against lone adatoms": "all 3 methods agree"}, "forms_not_found": {"heaped": "Of the heaped structures that r²SCAN+rVV10 followed, 1 became flat."}, "structures_in_r²SCAN+rVV10": {"surface_cell_ang": [[10.77, 0.0], [0.0, 10.77]], "flat": {"shape": "planar", "raised_atoms": 0, "distances_between_neighbours_ang": [2.52, 2.52, 2.89], "each_atom's_nearest_in_the_slab_ang": ["N 2.07", "N 2.01", "N 2.08"], "heights_over_the_clean_slab's_highest_atom_but_H_ang": [2.02, 1.93, 2.02], "largest_move_of_a_slab_atom_but_H_ang": 0.16, "bader_charge_e": 0.56, "atoms'_Hirshfeld_moments_muB": [0.6, 0.4, 0.6], "moment_of_the_cell_muB": 1.6, "work_function_eV": 3.43, "binding_within_the_cluster_lifted_off_and_frozen_eV": 8.45, "binding_of_that_frozen_cluster_to_the_slab_eV": 8.86, "distance_to_its_periodic_image_ang": 8.0, "atoms_from_its_middle_ang": ["Ta 1.29 0.95 0.03", "Ta 0.27 -1.35 -0.06", "Ta -1.55 0.39 0.03"], "nearest_slab_atoms_ang": ["N 0.29 -1.47 -2.07", "N 1.92 1.07 -1.94", "N -2.19 0.25 -1.94", "Ti -0.14 0.67 -2.17", "Ti -1.85 -1.91 -2.02", "Ti 2.44 -1.06 -2.02", "Ti 0.71 -3.59 -2.10", "Ti 1.51 3.21 -2.08", "Ti -2.64 2.37 -2.08", "N -0.56 2.77 -2.08"]}}, "lone_adatom": {"binding_against_the_free_atom_eV": {"r²SCAN+rVV10": 4.18, "RPBE": 3.42, "PBEsol": 4.73}, "in_r²SCAN+rVV10": {"each_atom's_nearest_in_the_slab_ang": ["N 1.90"], "heights_over_the_clean_slab's_highest_atom_but_H_ang": [1.8], "largest_move_of_a_slab_atom_but_H_ang": 0.11, "bader_charge_e": 0.1, "atoms'_Hirshfeld_moments_muB": [0.0], "moment_of_the_cell_muB": 0.0, "work_function_eV": 2.72}}, "free_atom's_unpaired_electrons": {"r²SCAN+rVV10": 3.0, "RPBE": 3.0, "PBEsol": 3.0}, "bulk_metal_cohesive_energy_eV": {"r²SCAN+rVV10": 8.3, "RPBE": 7.48, "PBEsol": 8.93}, "clean_slab_in_r²SCAN+rVV10": {"work_function_eV": 2.77}, "other_runs": "Those of the lone adatom, the clean slab and the other references are in this pair's record of two atoms, and each smaller cluster's in its own.", "notes_on_the_results": {"doubts": ["The program questioned the state or energy of the flat cluster of 2 in r²SCAN+rVV10 (unconfirmed_state)."]}, "run_times": ["relaxations with a learned potential, and not DFT, 3 runs (107 atoms): 1 to 18 s each on one shared H100.", "search for a cluster's structures on the learned potential PET-MAD-S v1.6.0 (107 atoms): 366 s on 8 vCPUs (AMD EPYC).", "search for a cluster's structures on the learned potential PET-OMat-S v1.0.0 (107 atoms): 295 s on 8 vCPUs (Intel Xeon).", "r²SCAN+rVV10 points of a first look at a cluster, in the DFT code, 3 runs (107 atoms): 90 to 110 s each on 8 vCPUs (AMD EPYC).", "r²SCAN+rVV10 points of a first look at a cluster (first steps chosen on PET-MAD-S v1.6.0, corrected to them), in the DFT code, 2 runs (107 atoms): 127 to 180 s each on 8 vCPUs (AMD EPYC, Intel Xeon).", "r²SCAN+rVV10 points of a first look at a cluster (first steps chosen on PET-OMat-S v1.0.0, corrected to them), in the DFT code, 5 runs (107 atoms): 102 to 196 s each on 8 vCPUs (AMD EPYC, Intel Xeon).", "r²SCAN+rVV10 points that relax a cluster (first steps chosen on PET-OMat-S v1.0.0, corrected to them), in the DFT code, 2 runs (107 atoms): 188 to 543 s each on 8 vCPUs (AMD EPYC).", "r²SCAN+rVV10 points that relax a cluster, with the search for lower states (first steps chosen on PET-OMat-S v1.0.0, corrected to them), in the DFT code (107 atoms): 4,076 s on 32 vCPUs (AMD EPYC).", "RPBE points that relax a cluster, with the search for lower states (first steps chosen on PET-OMat-S v1.0.0, corrected to them), in the DFT code (107 atoms): 1,820 s on 32 vCPUs (Intel Xeon).", "PBEsol points that relax a cluster, with the search for lower states (first steps chosen on PET-OMat-S v1.0.0, corrected to them), in the DFT code (107 atoms): 1,089 s on 32 vCPUs (Intel Xeon).", "r²SCAN+rVV10 single points of a cluster lifted off its slab, with the search for lower states, in the DFT code (3 atoms): 298 s on 8 vCPUs (Intel Xeon)."]}